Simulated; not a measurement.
{"subject": "Diffusion of Ta in place of Al, with one Al vacancy, along the Σ3 (112)[1-10] symmetric tilt boundary of Al3Sc (L12)", "series": ["Vacancies, alone or with a guest, diffusing along the Σ3 (112)[1-10] symmetric tilt boundary of Al3Sc (L12), in which the moving element changes", "Diffusion of Ta in place of Al, with one Al vacancy, along grain boundaries of Al3Sc (L12), in which the boundary changes"], "method": "Plane-wave PAW r²SCAN, at a cutoff of 330 eV, with no spin–orbit coupling, zero-point energy, tunnelling or entropy. The periodic cell has 240 sites and one defect, 13.6 Å from its images. Its size is fixed, as are the atoms at its second boundary, 12.8 Å away. The perfect crystal's cell has 108 sites, and meshes that are about as dense. A learned potential proposed the defect's forms and the hops between them, some of several atoms at once, within about 4.5 Å of the boundary. An optimiser of ours then relaxed on r²SCAN's forces the forms that might be lowest, and the forms and saddles of the lowest routes, aiming at 0.03 eV/Å, on 2 k-points and with a Gaussian smearing of 0.25 eV. Those runs had no spin. It passed by those of the host's hops that the potential, corrected by the case's DFT results, put about 0.3 eV or more under their route's top. For some lesser hop it found only a path that stays under the route's top, and no saddle. Hops in which atoms pass from site to site in a ring round the cell, or that take an antisite about half its width from the rest of the defect, were left out. Each relaxed hop was traced from end to end, in steps that move no atom by more than about 1 Å, so a short one may have no points but its ends and its top. No frequencies were calculated. Each energy is a single point on 15 k-points, with a search for lower electronic states, extrapolated from a smearing of 0.15 eV. There the program solves a few k-points and interpolates to the rest, and the search's trials take a coarser mesh. The other methods are such single points on r²SCAN's deciding structures, on 15 k-points, scaled to their own volume of Al3Sc: PBEsol (300 eV, lengths × 0.9961) and RPBE (300 eV, lengths × 1.0128). Lengths, charges and moments are r²SCAN's. A route is a chain of hops that carries Ta on without end, at least partly along the named direction, and its migration barrier is its highest point over that defect's lowest form. A guest and its vacancy or extra atom travel together, within about half the cell's width, so routes on which they part are left out. Of the host's atoms only Al was sent from site to site, so forms and routes with antisites weren't sought, though any that turned up count. They could raise or lower the barrier. Each migration barrier counts from the lowest state in its own cell, so where the boundary binds the mover it can have a higher one than the crystal and still carry more.", "known_errors": "In random cases without a gap, a second search, twice as hard and on another potential, changed the easiest direction's value by 0.03 eV on average (2% of the mean value), and by over 0.1 eV in 4 of 32, and the other direction's by 0.02 eV on average (1% of the mean value), and by over 0.1 eV in 3 of 32. In tests, mostly of metals' grain boundaries, a new search in a cell of about twice the area changed the easiest direction's value by 0.15 eV on average (8% of the mean value), and by over 0.1 eV in 7 of 12, and the other direction's by 0.13 eV on average (6% of the mean value), and by over 0.1 eV in 3 of 11. One ordered boundary or interface at 0 K isn't a real one, which is more disordered and has many routes. ", "lab_check": "Too few measurements could be compared to pass or fail our migration barriers in conducting compounds. The mean error of r²SCAN was 1.56 eV for 3 loosely measured activation energies of guests in films of TiN (205% of their size, with all of ours too high). Such measurements disagree widely, and a film may have open gaps between its grains.", "clean_boundary": {"method": "r²SCAN", "crystal": "L12", "sigma": 3, "disorientation_deg": 60.0, "energy_J_m2": 0.94, "excess_volume_A": 0.29, "roomiest_hole_radius_A": 2.17, "roomiest_hole_radius_in_the_bulk_A": 2.04, "repeat_in_coincidence_cells": 2, "found_by": "A search of 9,263 trials on interatomic potentials, ranked by the learned PET-MAD, varied the grains' slide, the boundary's number of atoms and its repeat, at the crystal's composition. r²SCAN relaxed the lowest candidates, and this is the lowest of those that ended soundly, or the simplest that ties with it. Another form lies within 3% of its energy.", "parted_faces": "That work of separation is to the faces that its cut leaves. "}, "in_the_perfect_crystal": [{"defect": "Ta in place of Al, with one Al vacancy", "searched": {"PET-MAD": {"starts": 30, "forms": 9, "paths": 18}, "r²SCAN": {"forms": 2, "paths": 1}}, "forms": [{"form": "A", "Ta": {"neighbours_A": {"Al": [2.82, 2.82, 2.82, 2.82, 2.82, 2.82, 2.84, 2.84], "Sc": [2.93, 2.93, 2.96, 2.96]}, "next_atom_beyond_those_A": 4.06, "Voronoi_volume_A3": 16.6, "from_the_nearest_Al_site_A": 0.01, "Bader_charge_e": -0.7}, "emptiest_Al_site_before_it_was_emptied": {"neighbours_A": {"Sc": [2.89, 2.89, 2.89, 2.89], "Al": [2.89, 2.89, 2.89, 2.89, 2.89, 2.89, 2.89, 2.89]}, "next_atom_beyond_those_A": 4.09, "Voronoi_volume_A3": 17.1}, "nearest_atom_to_that_site_now_A": 2.86, "Ta_to_that_A": 4.07, "over_the_lowest_form_eV": {"r²SCAN": 0.0}}, {"form": "B", "Ta": {"neighbours_A": {"Al": [2.8, 2.8, 2.83, 2.84, 2.86, 2.87, 2.87], "Sc": [2.94, 2.94, 2.96, 2.96]}, "next_atom_beyond_those_A": 3.93, "Voronoi_volume_A3": 18.4, "from_the_nearest_Al_site_A": 0.09, "Bader_charge_e": -0.63}, "emptiest_Al_site_before_it_was_emptied": {"neighbours_A": {"Sc": [2.89, 2.89, 2.89, 2.89], "Al": [2.89, 2.89, 2.89, 2.89, 2.89, 2.89, 2.89, 2.89]}, "next_atom_beyond_those_A": 4.09, "Voronoi_volume_A3": 17.1}, "nearest_atom_to_that_site_now_A": 2.81, "Ta_to_that_A": 2.81, "over_the_lowest_form_eV": {"r²SCAN": 0.58}}], "main_hops": [{"hop": 1, "between_forms": ["B", "B"], "atoms_that_move_A": [["Ta", 2.73]], "Ta_at_the_top": {"neighbours_A": {"Al": [2.62, 2.62, 3.0, 3.0, 3.15, 3.15], "Sc": [2.77, 2.77]}, "next_atom_beyond_those_A": 3.73, "Voronoi_volume_A3": 21.4, "Bader_charge_e": -0.9, "moment_muB": 0.53}, "top_over_its_two_ends_eV": {"r²SCAN": [0.98, 0.98]}, "top_over_the_lowest_form_eV": {"r²SCAN": 1.56}}], "lowest_route_in_any_direction": {"hops_in_a_repeat": 6, "repeat_A": 4.09, "highest_hop": 1, "migration_barrier_eV": {"r²SCAN": 1.56, "PBEsol": 1.5, "RPBE": 1.52}}}], "at_the_boundary": [{"defect": "Ta in place of Al, with one Al vacancy", "searched": {"PET-MAD": {"starts": 292, "forms": 279, "paths": 495}, "r²SCAN": {"forms": 28, "paths": 18, "further_tops_looked_at": 23}}, "forms": [{"form": "A", "Ta": {"height_A": 0.37, "neighbours_A": {"Al": [2.68, 2.68, 2.77, 2.77, 2.78, 2.78, 2.8, 2.84], "Sc": [3.0, 3.0]}, "next_atom_beyond_those_A": 3.84, "Voronoi_volume_A3": 17.4, "from_the_nearest_Al_site_A": 1.28, "Bader_charge_e": -1.03}, "emptiest_Al_site_before_it_was_emptied": {"height_A": 1.86, "neighbours_A": {"Al": [2.76, 2.78, 2.81, 2.84, 2.84, 2.86, 2.93, 2.99], "Sc": [2.91, 2.91, 2.92]}, "next_atom_beyond_those_A": 3.93, "Voronoi_volume_A3": 17.4}, "nearest_atom_to_that_site_now_A": 1.53, "Ta_to_that_A": 3.68, "host_atoms_well_off_their_sites": 1, "over_the_lowest_form_eV": {"r²SCAN": 0.0}}, {"form": "B", "Ta": {"height_A": 1.34, "neighbours_A": {"Al": [2.59, 2.79, 2.82, 2.85, 2.92, 2.99, 3.09, 3.16], "Sc": [2.93, 3.05, 3.21]}, "next_atom_beyond_those_A": 3.99, "Voronoi_volume_A3": 19.5, "from_the_nearest_Al_site_A": 0.61}, "emptiest_Al_site_before_it_was_emptied": {"height_A": 0.35, "neighbours_A": {"Al": [2.67, 2.78, 2.78, 2.82, 2.85, 2.9, 2.91], "Sc": [2.77, 2.79, 2.84]}, "next_atom_beyond_those_A": 3.46, "Voronoi_volume_A3": 17.1}, "nearest_atom_to_that_site_now_A": 2.16, "Ta_to_that_A": 2.16, "over_the_lowest_form_eV": {"r²SCAN": 1.16}}, {"form": "C", "Ta": {"height_A": 0.76, "neighbours_A": {"Al": [2.77, 2.86, 2.9, 2.93, 2.93, 2.99, 3.03], "Sc": [2.78, 2.87]}, "next_atom_beyond_those_A": 3.5, "Voronoi_volume_A3": 20.9, "from_the_nearest_Al_site_A": 1.35}, "emptiest_Al_site_before_it_was_emptied": {"height_A": 0.89, "neighbours_A": {"Al": [2.73, 2.76, 2.79, 2.85, 2.86, 2.91, 2.92, 3.04], "Sc": [2.95, 2.98, 3.08]}, "next_atom_beyond_those_A": 3.94, "Voronoi_volume_A3": 17.8}, "nearest_atom_to_that_site_now_A": 1.48, "Ta_to_that_A": 1.48, "over_the_lowest_form_eV": {"r²SCAN": 1.88}}, {"form": "D", "Ta": {"height_A": 0.82, "neighbours_A": {"Al": [2.71, 2.72, 2.8, 2.81, 2.91, 2.92, 2.98], "Sc": [2.92, 2.92, 3.02, 3.02]}, "next_atom_beyond_those_A": 3.86, "Voronoi_volume_A3": 17.6, "from_the_nearest_Al_site_A": 0.11, "Bader_charge_e": -0.94}, "emptiest_Al_site_before_it_was_emptied": {"height_A": 2.75, "neighbours_A": {"Al": [2.73, 2.82, 2.85, 2.86, 2.87, 2.87, 2.93, 3.03], "Sc": [2.88, 2.89, 2.9, 3.02]}, "next_atom_beyond_those_A": 3.99, "Voronoi_volume_A3": 17.0}, "nearest_atom_to_that_site_now_A": 2.6, "Ta_to_that_A": 5.96, "over_the_lowest_form_eV": {"r²SCAN": 1.9}}, {"form": "E", "Ta": {"height_A": 0.84, "neighbours_A": {"Al": [2.7, 2.73, 2.79, 2.8, 2.89, 2.92, 3.0], "Sc": [2.89, 2.9, 3.01, 3.06]}, "next_atom_beyond_those_A": 3.85, "Voronoi_volume_A3": 17.6, "from_the_nearest_Al_site_A": 0.09, "Bader_charge_e": -0.9}, "emptiest_Al_site_before_it_was_emptied": {"height_A": 1.86, "neighbours_A": {"Al": [2.76, 2.78, 2.81, 2.84, 2.84, 2.86, 2.93, 2.99], "Sc": [2.91, 2.91, 2.92]}, "next_atom_beyond_those_A": 3.93, "Voronoi_volume_A3": 17.4}, "nearest_atom_to_that_site_now_A": 2.61, "Ta_to_that_A": 3.95, "over_the_lowest_form_eV": {"r²SCAN": 1.95}}, {"form": "F", "Ta": {"height_A": 0.78, "neighbours_A": {"Al": [2.7, 2.71, 2.82, 2.82, 2.91, 2.96, 2.99], "Sc": [2.87, 2.94, 3.03, 3.04]}, "next_atom_beyond_those_A": 3.79, "Voronoi_volume_A3": 17.7, "from_the_nearest_Al_site_A": 0.16, "Bader_charge_e": -0.92}, "emptiest_Al_site_before_it_was_emptied": {"height_A": 3.41, "neighbours_A": {"Al": [2.77, 2.85, 2.85, 2.88, 2.91, 2.96, 3.01], "Sc": [2.86, 2.91, 2.94, 2.98]}, "next_atom_beyond_those_A": 3.58, "Voronoi_volume_A3": 18.0}, "nearest_atom_to_that_site_now_A": 2.71, "Ta_to_that_A": 4.74, "over_the_lowest_form_eV": {"r²SCAN": 2.17}}, {"form": "G", "Ta": {"height_A": 0.42, "neighbours_A": {"Al": [2.68, 2.73, 2.76, 2.78, 2.84, 2.84, 2.98], "Sc": [2.77, 2.82, 2.98]}, "next_atom_beyond_those_A": 3.73, "Voronoi_volume_A3": 17.4, "from_the_nearest_Al_site_A": 0.23, "Bader_charge_e": -1.06}, "emptiest_Al_site_before_it_was_emptied": {"height_A": 2.32, "neighbours_A": {"Al": [2.73, 2.83, 2.84, 2.87, 2.93, 3.08, 3.17, 3.46, 3.5], "Sc": [2.83, 2.93, 3.09, 3.48]}, "next_atom_beyond_those_A": 3.93, "Voronoi_volume_A3": 18.9}, "nearest_atom_to_that_site_now_A": 2.64, "Ta_to_that_A": 3.65, "over_the_lowest_form_eV": {"r²SCAN": 2.47}}], "main_hops": [{"hop": 1, "between_forms": ["C", "E"], "atoms_that_move_A": [["Al", 2.68], ["Ta", 1.42]], "Ta_at_the_top": {"height_A": 0.94, "neighbours_A": {"Al": [2.76, 2.76, 2.78, 2.82, 2.86, 3.07, 3.21, 3.39], "Sc": [2.83, 2.95, 2.99, 3.15]}, "next_atom_beyond_those_A": 4.04, "Voronoi_volume_A3": 18.1, "Bader_charge_e": -0.75}, "top_over_its_two_ends_eV": {"r²SCAN": [0.57, 0.5]}, "top_over_the_lowest_form_eV": {"r²SCAN": 2.45}}, {"hop": 2, "between_forms": ["one that isn't listed", "one that isn't listed"], "atoms_that_move_A": [["Al", 2.79]], "Al_at_the_top": {"height_A": 0.35, "neighbours_A": {"Al": [2.59, 2.74, 2.87, 2.92, 3.3, 3.32], "Sc": [3.04], "Ta": [3.14]}, "next_atom_beyond_those_A": 3.42, "Voronoi_volume_A3": 23.0, "Bader_charge_e": 0.06}, "top_over_the_lowest_form_eV": {"r²SCAN": 2.64}}, {"hop": 3, "between_forms": ["one that isn't listed", "one that isn't listed"], "atoms_that_move_A": [["Al", 2.91], ["Ta", 1.55]], "Ta_at_the_top": {"height_A": 0.46, "neighbours_A": {"Al": [2.57, 2.65, 2.7, 2.73, 2.82, 2.86, 3.23, 3.31], "Sc": [2.75, 2.98, 3.06]}, "next_atom_beyond_those_A": 3.83, "Voronoi_volume_A3": 17.2}, "top_over_the_lowest_form_eV": {"r²SCAN": 2.66}}, {"hop": 4, "between_forms": ["one that isn't listed", "G"], "atoms_that_move_A": [["Al", 3.5]], "Al_at_the_top": {"height_A": 1.12, "neighbours_A": {"Al": [2.63, 2.66, 2.67, 3.2, 3.34], "Ta": [2.79], "Sc": [2.9, 3.16, 3.29]}, "next_atom_beyond_those_A": 3.88, "Voronoi_volume_A3": 22.5, "Bader_charge_e": 0.02}, "top_over_the_lowest_form_eV": {"r²SCAN": 2.7}}, {"hop": 5, "between_forms": ["B", "G"], "atoms_that_move_A": [["Al", 2.77], ["Ta", 2.26]], "Ta_at_the_top": {"height_A": 0.09, "neighbours_A": {"Al": [2.59, 2.71, 2.74, 2.79, 2.9, 3.18, 3.2], "Sc": [2.86, 2.89, 3.23]}, "next_atom_beyond_those_A": 3.36, "Voronoi_volume_A3": 18.3}, "top_over_its_two_ends_eV": {"r²SCAN": [1.55, 0.24]}, "top_over_the_lowest_form_eV": {"r²SCAN": 2.72}}, {"hop": 6, "between_forms": ["F", "D"], "atoms_that_move_A": [["Al", 2.75]], "Al_at_the_top": {"height_A": 3.28, "neighbours_A": {"Al": [2.56, 2.62, 2.98, 3.02, 3.11], "Sc": [2.79, 2.95]}, "next_atom_beyond_those_A": 3.61, "Voronoi_volume_A3": 22.3, "Bader_charge_e": -0.61}, "top_over_its_two_ends_eV": {"r²SCAN": [0.63, 0.9]}, "top_over_the_lowest_form_eV": {"r²SCAN": 2.8}}], "lowest_route_along_[1-10]": {"hops_in_a_repeat": 30, "repeat_A": {"[1-10]": 11.56, "[11-1]": 0.0}, "highest_hop": 6, "migration_barrier_eV": {"r²SCAN": 2.8, "PBEsol": 2.51, "RPBE": 2.37}}, "lowest_route_along_[11-1]": {"hops_in_a_repeat": 18, "repeat_A": {"[1-10]": 0.0, "[11-1]": 7.08}, "highest_hop": 5, "migration_barrier_eV": {"r²SCAN": 2.72, "PBEsol": 2.51, "RPBE": 2.36}}}], "result": {"in the perfect crystal": {"migration_barrier_eV": {"r²SCAN": 1.56, "PBEsol": 1.5, "RPBE": 1.52}}, "along [1-10]": {"migration_barrier_eV": {"r²SCAN": 2.8, "PBEsol": 2.51, "RPBE": 2.37}}, "along [11-1]": {"migration_barrier_eV": {"r²SCAN": 2.72, "PBEsol": 2.51, "RPBE": 2.36}}, "segregation_energy_eV_negative_if_bound": {"r²SCAN": -1.76, "PBEsol": -1.48, "RPBE": -1.35}, "easiest_top_over_the_lowest_state_in_the_perfect_crystal_eV": {"r²SCAN": 0.95, "PBEsol": 1.02, "RPBE": 1.01}, "easiest_direction_less_the_perfect_crystal_eV": {"r²SCAN": 1.15, "PBEsol": 1.01, "RPBE": 0.84}, "agreement": "The methods agree on the sign. In r²SCAN, PBEsol and RPBE the migration barrier is higher along the boundary. They span 0.31 eV, or 27% of the largest.", "with_the_segregation_energy_counted": {"about": "That difference plus the segregation energy is the change in the activation energy of the flux that this defect carries, while it's dilute and in equilibrium with the perfect crystal. A strongly bound one soon fills its sites, and then gains less. Another defect may carry more.", "easiest_direction_less_the_perfect_crystal_eV": {"r²SCAN": -0.61, "PBEsol": -0.47, "RPBE": -0.51}, "agreement": "The methods agree on the sign. In r²SCAN, PBEsol and RPBE that flux has a lower activation energy along the boundary. They span 0.14 eV, or 23% of the largest."}, "log10_rates": {"about": "The common logarithm of (kT/h) exp(−E/kT), per second, with that migration barrier as E. The prefactor is assumed, and entropies and correlation are left out, so it may be off by a few powers of ten. It's for a defect that is already there.", "at_100_C": {"easiest direction": {"r²SCAN": -23.8, "PBEsol": -21.0, "RPBE": -19.0, "spread": 4.8}, "perfect crystal": {"r²SCAN": -8.2, "PBEsol": -7.4, "RPBE": -7.6, "spread": 0.8}}, "at_400_C": {"easiest direction": {"r²SCAN": -7.2, "PBEsol": -5.6, "RPBE": -4.5, "spread": 2.7}, "perfect crystal": {"r²SCAN": 1.5, "PBEsol": 1.9, "RPBE": 1.8, "spread": 0.4}}}}, "structures": {"of": "Ta in place of Al, with one Al vacancy, at the boundary, relaxed in r²SCAN", "cell_A": [[11.5587, 7.0782, 0.0], [-11.5587, 7.0782, 0.0], [0.0, 0.0, 25.6101]], "boundary_at_z_A": 12.81, "symbols": "Sc Sc Sc Sc Sc Sc Sc Sc Sc Sc Al Al Al Al Al Al Al Al Al Al Al Al Al Al Al Al Al Al Al Al Al Al Al Al Al Al Al Al Al Al Sc Sc Sc Sc Sc Sc Sc Sc Sc Sc Sc Sc Sc Sc Sc Sc Sc Sc Sc Sc Sc Sc Sc Sc Sc Sc Sc Sc Sc Sc Sc Sc Sc Sc Sc Sc Sc Sc Sc Sc Sc Sc Sc Sc Sc Sc Sc Sc Sc Sc Al Al Al Al Al Al Al Al Al Al Al Al Al Al Al Al Al Al Al Al Al Al Al Al Al Al Al Al Al Al Al Al Al Al Al Al Al Al Al Al Al Al Al Al Al Al Al Al Al Al Al Al Al Al Al Al Al Al Al Al Al Al Al Al Al Al Al Al Al Al Al Al Al Al Al Al Al Al Al Al Al Al Al Al Al Al Al Al Al Al Al Al Al Al Al Al Al Al Al Al Al Al Al Al Al Al Al Al Al Al Al Al Al Al Al Al Al Al Al Al Al Al Al Al Al Al Al Al Al Al Al Al Al Al Al Al Al Al Al Al Al Al Al Al Al Al Al Al Ta", "lowest_form_A": [[0.0, 2.24, 0.12], [2.96, 2.21, 0.86], [8.6, 2.21, 0.86], [2.88, 4.8, 23.65], [8.68, 4.8, 23.65], [0.0, 9.32, 0.12], [2.96, 9.29, 0.86], [8.6, 9.29, 0.86], [2.88, 11.88, 23.65], [8.68, 11.88, 23.65], [4.39, 4.61, 0.35], [7.17, 4.61, 0.35], [1.48, 4.7, 0.42], [10.07, 4.7, 0.42], [5.78, 2.12, 0.87], [1.39, 7.02, 1.83], [10.17, 7.02, 1.83], [7.18, 6.94, 1.86], [4.37, 6.94, 1.86], [5.78, 4.84, 23.7], [0.0, 4.73, 23.75], [10.0, 0.05, 24.72], [7.21, 0.09, 24.72], [4.35, 0.09, 24.72], [1.56, 0.05, 24.72], [4.39, 11.69, 0.35], [7.17, 11.69, 0.35], [1.48, 11.78, 0.42], [10.07, 11.78, 0.42], [5.78, 9.2, 0.87], [1.39, 14.1, 1.83], [10.17, 14.1, 1.83], [7.18, 14.02, 1.86], [4.37, 14.02, 1.86], [5.78, 11.91, 23.7], [0.0, 11.81, 23.75], [10.0, 7.13, 24.72], [7.21, 7.17, 24.72], [4.35, 7.17, 24.72], [1.56, 7.13, 24.72], [5.78, 4.57, 2.78], [-0.0, 4.62, 2.78], [8.68, 6.98, 4.35], [2.88, 6.98, 4.35], [-0.0, 2.26, 5.98], [5.78, 2.24, 5.98], [2.88, 4.62, 7.72], [8.68, 4.62, 7.72], [5.78, 6.97, 9.3], [-0.02, 6.99, 9.4], [8.67, 2.33, 10.88], [2.89, 2.33, 10.88], [0.03, 4.82, 12.93], [8.48, 4.9, 13.71], [3.08, 4.9, 13.71], [5.78, 2.5, 15.62], [0.02, 2.46, 15.61], [2.88, 0.1, 17.18], [8.68, 0.1, 17.18], [0.0, 4.81, 18.78], [5.78, 4.82, 18.84], [8.67, 2.46, 20.58], [2.89, 2.46, 20.58], [5.78, 0.12, 22.15], [-0.0, 0.09, 22.21], [5.78, 11.64, 2.78], [0.0, 11.7, 2.78], [8.67, 14.06, 4.36], [2.89, 14.05, 4.36], [0.01, 9.34, 5.98], [5.78, 9.34, 5.99], [2.9, 11.7, 7.76], [8.67, 11.71, 7.76], [5.78, 14.06, 9.36], [0.02, 14.07, 9.4], [8.65, 9.32, 10.89], [2.92, 9.32, 10.89], [-0.03, 11.89, 12.93], [8.58, 11.88, 13.64], [2.98, 11.89, 13.64], [5.78, 9.57, 15.61], [-0.02, 9.54, 15.61], [2.9, 7.18, 17.13], [8.65, 7.18, 17.12], [0.0, 11.89, 18.78], [5.78, 11.9, 18.81], [8.66, 9.54, 20.57], [2.89, 9.54, 20.57], [5.78, 7.2, 22.13], [0.0, 7.17, 22.21], [8.66, 4.58, 2.74], [2.9, 4.58, 2.74], [1.42, 2.22, 3.4], [10.14, 2.22, 3.4], [7.22, 2.2, 3.46], [4.34, 2.2, 3.46], [0.0, 6.99, 4.35], [5.78, 6.97, 4.35], [1.44, 4.63, 5.21], [10.12, 4.63, 5.21], [7.23, 4.62, 5.21], [4.33, 4.62, 5.21], [8.68, 2.26, 5.98], [2.88, 2.26, 5.98], [4.33, 6.98, 6.83], [7.23, 6.98, 6.83], [10.13, 6.98, 6.86], [1.43, 6.98, 6.86], [-0.01, 4.63, 7.75], [5.78, 4.61, 7.68], [7.23, 2.25, 8.47], [4.33, 2.25, 8.47], [10.13, 2.26, 8.49], [1.43, 2.26, 8.49], [8.68, 6.98, 9.34], [2.88, 6.98, 9.34], [1.44, 4.7, 10.31], [10.12, 4.7, 10.31], [7.26, 4.68, 10.19], [4.3, 4.68, 10.2], [5.78, 2.3, 10.91], [0.0, 2.35, 10.97], [1.55, 7.02, 11.92], [4.34, 6.94, 11.85], [7.23, 6.94, 11.84], [10.01, 7.02, 11.92], [7.21, 2.4, 13.23], [4.35, 2.4, 13.23], [10.06, 2.38, 13.25], [1.5, 2.38, 13.25], [10.16, 0.02, 14.63], [1.4, 0.02, 14.63], [4.38, 0.1, 14.69], [7.19, 0.1, 14.69], [2.91, 2.5, 15.58], [8.65, 2.5, 15.58], [10.11, 4.87, 16.2], [1.45, 4.87, 16.2], [4.35, 4.85, 16.34], [7.21, 4.86, 16.34], [0.0, 0.08, 17.16], [5.78, 0.1, 17.17], [10.11, 2.44, 18.05], [1.45, 2.44, 18.05], [4.33, 2.45, 18.06], [7.22, 2.45, 18.06], [2.88, 4.82, 18.8], [8.68, 4.82, 18.8], [7.23, 0.11, 19.68], [4.33, 0.11, 19.68], [1.44, 0.1, 19.68], [10.12, 0.1, 19.68], [-0.0, 2.45, 20.56], [5.78, 2.48, 20.57], [4.32, 4.86, 21.28], [7.23, 4.86, 21.28], [1.43, 4.83, 21.28], [10.13, 4.83, 21.28], [2.9, 0.12, 22.19], [8.66, 0.12, 22.19], [10.06, 2.38, 23.18], [1.49, 2.38, 23.18], [4.36, 2.41, 23.3], [7.2, 2.42, 23.3], [8.66, 11.66, 2.74], [2.9, 11.66, 2.74], [1.42, 9.31, 3.41], [10.14, 9.3, 3.41], [7.22, 9.29, 3.47], [4.34, 9.29, 3.47], [0.0, 14.07, 4.35], [5.78, 14.04, 4.35], [1.45, 11.71, 5.22], [10.11, 11.71, 5.22], [7.23, 11.7, 5.23], [4.34, 11.7, 5.23], [8.68, 9.35, 5.99], [2.89, 9.35, 5.99], [4.33, 14.04, 6.87], [7.23, 14.05, 6.87], [10.12, 14.06, 6.87], [1.45, 14.06, 6.87], [0.01, 11.71, 7.75], [5.78, 11.69, 7.76], [7.23, 9.32, 8.48], [4.34, 9.32, 8.48], [10.12, 9.34, 8.5], [1.44, 9.34, 8.5], [8.65, 14.06, 9.4], [2.91, 14.05, 9.4], [1.52, 11.77, 10.4], [10.04, 11.77, 10.39], [7.2, 11.74, 10.48], [4.37, 11.74, 10.48], [5.78, 9.35, 10.93], [0.0, 9.42, 10.97], [1.56, 14.11, 11.92], [4.34, 14.07, 11.94], [7.23, 14.07, 11.94], [10.0, 14.1, 11.92], [7.21, 9.29, 13.28], [4.35, 9.3, 13.27], [10.1, 9.43, 13.25], [1.46, 9.43, 13.25], [5.78, 11.96, 13.69], [10.24, 7.13, 14.64], [1.33, 7.13, 14.64], [5.79, 6.72, 14.38], [2.89, 9.59, 15.57], [8.67, 9.59, 15.57], [10.14, 11.92, 16.2], [1.43, 11.92, 16.2], [4.33, 11.94, 16.29], [7.23, 11.94, 16.28], [0.0, 7.16, 17.16], [5.78, 7.17, 17.16], [10.11, 9.52, 18.03], [1.44, 9.52, 18.03], [4.32, 9.53, 18.02], [7.23, 9.53, 18.02], [2.88, 11.89, 18.8], [8.68, 11.89, 18.8], [7.24, 7.19, 19.66], [4.32, 7.19, 19.66], [1.45, 7.18, 19.67], [10.11, 7.18, 19.67], [0.0, 9.53, 20.56], [5.78, 9.56, 20.55], [4.33, 11.93, 21.28], [7.23, 11.93, 21.28], [1.43, 11.91, 21.28], [10.13, 11.9, 21.29], [2.9, 7.2, 22.19], [8.66, 7.2, 22.19], [10.06, 9.46, 23.18], [1.49, 9.46, 23.18], [4.36, 9.49, 23.28], [7.2, 9.49, 23.28], [5.78, 4.65, 12.43]], "top_of_the_easiest_route_A": [[0.0, 2.24, 0.12], [2.96, 2.21, 0.86], [8.6, 2.21, 0.86], [2.88, 4.8, 23.65], [8.68, 4.8, 23.65], [0.0, 9.32, 0.12], [2.96, 9.29, 0.86], [8.6, 9.29, 0.86], [2.88, 11.88, 23.65], [8.68, 11.88, 23.65], [4.39, 4.61, 0.35], [7.17, 4.61, 0.35], [1.48, 4.7, 0.42], [10.07, 4.7, 0.42], [5.78, 2.12, 0.87], [1.39, 7.02, 1.83], [10.17, 7.02, 1.83], [7.18, 6.94, 1.86], [4.37, 6.94, 1.86], [5.78, 4.84, 23.7], [0.0, 4.73, 23.75], [10.0, 0.05, 24.72], [7.21, 0.09, 24.72], [4.35, 0.09, 24.72], [1.56, 0.05, 24.72], [4.39, 11.69, 0.35], [7.17, 11.69, 0.35], [1.48, 11.78, 0.42], [10.07, 11.78, 0.42], [5.78, 9.2, 0.87], [1.39, 14.1, 1.83], [10.17, 14.1, 1.83], [7.18, 14.02, 1.86], [4.37, 14.02, 1.86], [5.78, 11.91, 23.7], [0.0, 11.81, 23.75], [10.0, 7.13, 24.72], [7.21, 7.17, 24.72], [4.35, 7.17, 24.72], [1.56, 7.13, 24.72], [5.78, 4.57, 2.77], [0.0, 4.62, 2.78], [8.68, 6.98, 4.36], [2.89, 6.98, 4.35], [0.01, 2.27, 5.97], [5.78, 2.25, 5.94], [2.88, 4.65, 7.72], [8.68, 4.62, 7.74], [5.77, 6.93, 9.36], [-0.01, 7.02, 9.38], [8.64, 2.31, 10.84], [2.97, 2.35, 10.86], [-0.01, 4.82, 12.91], [8.52, 4.74, 13.64], [2.9, 4.9, 13.7], [5.72, 2.49, 15.61], [-0.04, 2.44, 15.6], [2.88, 0.09, 17.16], [8.67, 0.09, 17.18], [-0.01, 4.81, 18.79], [5.77, 4.83, 18.81], [8.66, 2.46, 20.57], [2.88, 2.46, 20.58], [5.77, 0.12, 22.14], [-0.0, 0.09, 22.22], [5.78, 11.65, 2.78], [0.01, 11.7, 2.78], [8.68, 14.06, 4.36], [2.9, 14.06, 4.36], [0.02, 9.36, 5.97], [5.8, 9.33, 6.01], [2.92, 11.72, 7.78], [8.68, 11.69, 7.74], [5.83, 14.2, 9.44], [0.05, 14.1, 9.41], [8.7, 9.34, 10.85], [2.92, 9.4, 10.86], [-0.02, 11.9, 12.9], [8.63, 11.86, 13.69], [2.98, 11.96, 13.67], [5.78, 9.56, 15.6], [-0.03, 9.52, 15.57], [2.87, 7.18, 17.17], [8.66, 7.16, 17.17], [-0.01, 11.88, 18.77], [5.77, 11.9, 18.82], [8.66, 9.54, 20.58], [2.88, 9.54, 20.57], [5.78, 7.2, 22.14], [-0.0, 7.17, 22.22], [8.66, 4.58, 2.74], [2.9, 4.58, 2.74], [1.42, 2.22, 3.4], [10.15, 2.23, 3.39], [7.23, 2.21, 3.46], [4.34, 2.21, 3.46], [0.0, 7.0, 4.34], [5.79, 6.97, 4.36], [1.44, 4.64, 5.21], [10.13, 4.64, 5.22], [7.23, 4.63, 5.22], [4.33, 4.63, 5.21], [8.69, 2.28, 5.96], [2.89, 2.27, 5.97], [4.34, 6.97, 6.86], [7.24, 6.95, 6.88], [10.14, 6.98, 6.87], [1.44, 7.0, 6.86], [0.0, 4.64, 7.73], [5.78, 4.58, 7.72], [7.3, 2.21, 8.36], [4.33, 2.26, 8.41], [10.15, 2.29, 8.48], [1.46, 2.28, 8.48], [8.68, 6.92, 9.41], [2.88, 7.04, 9.32], [1.39, 4.69, 10.29], [10.13, 4.72, 10.31], [6.04, 3.32, 10.46], [4.04, 4.91, 10.51], [0.02, 2.36, 10.95], [1.57, 7.03, 11.89], [4.39, 7.04, 11.96], [7.23, 6.93, 11.89], [10.0, 7.0, 11.9], [4.11, 2.43, 13.32], [10.0, 2.33, 13.21], [1.44, 2.38, 13.24], [5.74, 4.86, 13.62], [10.16, 0.02, 14.64], [1.36, 0.05, 14.63], [4.43, 0.09, 14.72], [7.23, 0.11, 14.65], [2.82, 2.52, 15.63], [8.56, 2.43, 15.45], [10.09, 4.81, 16.2], [1.39, 4.86, 16.23], [4.31, 4.87, 16.29], [7.2, 4.84, 16.28], [-0.02, 0.07, 17.15], [5.78, 0.09, 17.18], [10.09, 2.44, 18.01], [1.42, 2.43, 18.05], [4.31, 2.45, 18.07], [7.22, 2.45, 18.03], [2.87, 4.81, 18.8], [8.66, 4.81, 18.8], [7.22, 0.12, 19.67], [4.32, 0.11, 19.67], [1.43, 0.09, 19.68], [10.11, 0.1, 19.68], [-0.01, 2.45, 20.57], [5.77, 2.48, 20.56], [4.32, 4.85, 21.28], [7.22, 4.85, 21.28], [1.43, 4.83, 21.29], [10.12, 4.82, 21.28], [2.9, 0.12, 22.19], [8.65, 0.12, 22.19], [10.06, 2.38, 23.18], [1.49, 2.38, 23.18], [4.36, 2.41, 23.29], [7.2, 2.42, 23.29], [8.66, 11.66, 2.74], [2.91, 11.66, 2.75], [1.43, 9.31, 3.41], [10.14, 9.3, 3.4], [7.23, 9.28, 3.47], [4.34, 9.29, 3.47], [0.01, 14.07, 4.35], [5.79, 14.04, 4.35], [1.46, 11.72, 5.22], [10.12, 11.71, 5.21], [7.23, 11.7, 5.23], [4.35, 11.71, 5.24], [8.69, 9.34, 5.99], [2.9, 9.36, 5.99], [4.36, 14.06, 6.88], [7.23, 14.04, 6.86], [10.12, 14.07, 6.86], [1.47, 14.07, 6.88], [0.03, 11.73, 7.74], [5.8, 11.72, 7.8], [7.24, 9.3, 8.48], [4.35, 9.32, 8.47], [10.14, 9.33, 8.48], [1.44, 9.37, 8.48], [8.68, 14.05, 9.36], [2.96, 14.09, 9.41], [1.51, 11.81, 10.37], [10.06, 11.79, 10.36], [7.22, 11.75, 10.41], [4.4, 11.83, 10.53], [5.8, 9.36, 10.89], [0.01, 9.44, 10.97], [1.64, 14.13, 11.93], [4.51, 14.18, 12.03], [7.34, 13.92, 11.96], [10.06, 14.12, 11.9], [7.2, 9.45, 13.18], [4.41, 9.55, 13.18], [10.07, 9.4, 13.22], [1.5, 9.46, 13.23], [5.81, 11.97, 13.71], [10.14, 7.07, 14.63], [1.37, 7.14, 14.63], [4.37, 7.19, 14.69], [7.17, 7.14, 14.66], [2.89, 9.57, 15.56], [8.65, 9.54, 15.56], [10.12, 11.91, 16.24], [1.41, 11.92, 16.2], [4.33, 11.91, 16.3], [7.21, 11.94, 16.28], [-0.02, 7.17, 17.16], [5.77, 7.17, 17.17], [10.1, 9.51, 18.05], [1.43, 9.52, 18.02], [4.32, 9.53, 18.04], [7.22, 9.52, 18.04], [2.87, 11.89, 18.8], [8.67, 11.89, 18.8], [7.22, 7.19, 19.67], [4.32, 7.19, 19.67], [1.43, 7.18, 19.68], [10.11, 7.18, 19.68], [-0.01, 9.53, 20.55], [5.77, 9.56, 20.56], [4.32, 11.93, 21.28], [7.22, 11.93, 21.28], [1.42, 11.9, 21.28], [10.12, 11.91, 21.29], [2.9, 7.2, 22.19], [8.65, 7.2, 22.19], [10.06, 9.46, 23.18], [1.49, 9.46, 23.18], [4.36, 9.49, 23.29], [7.2, 9.49, 23.29], [6.66, 2.21, 12.89]]}, "run_times": ["search for forms and paths on the learned potential PET-MAD (239 atoms): 5,476 s on 16 vCPUs (AMD EPYC).", "r²SCAN relaxations of forms, paths and saddles in the DFT code, 16 runs (239 atoms): 19 to 123 s each on one H100.", "force constants on the learned potential PET-MAD, from which DFT's optimiser starts, 12 runs (239 atoms): 91 to 513 s each on 8 vCPUs (AMD EPYC, Intel Xeon).", "search for forms and paths on the learned potential PET-MAD, 12 runs (107 to 239 atoms): 3 to 2,196 s each on 8 vCPUs (AMD EPYC, Intel Xeon).", "r²SCAN single point, with a search for lower electronic states, in the DFT code, 13 runs (239 atoms): 41 to 53 s each on one H100.", "PBEsol stresses of the perfect crystal, for its lattice, in the DFT code (4 atoms): 5 s on 16 vCPUs (AMD EPYC).", "PBEsol single point, with a search for lower electronic states, in the DFT code, 4 runs (239 atoms): 24 to 25 s each on one H100.", "RPBE stresses of the perfect crystal, for its lattice, in the DFT code (4 atoms): 5 s on 16 vCPUs (AMD EPYC).", "RPBE single point, with a search for lower electronic states, in the DFT code, 4 runs (239 atoms): 25 to 27 s each on one H100.", "r²SCAN single point, with a search for lower electronic states, in the DFT code (240 atoms): 1,239 s on 16 vCPUs (AMD EPYC).", "PBEsol single point, with a search for lower electronic states, in the DFT code (240 atoms): 476 s on 16 vCPUs (AMD EPYC).", "RPBE single point, with a search for lower electronic states, in the DFT code (240 atoms): 555 s on 16 vCPUs (AMD EPYC).", "r²SCAN relaxations of forms, paths and saddles in the DFT code, 3 runs (107 atoms): 132 to 182 s each on 8 vCPUs (AMD EPYC 9755).", "r²SCAN single point, with a search for lower electronic states, in the DFT code, 4 runs (107 to 108 atoms): 149 to 640 s each on 8 vCPUs (AMD EPYC, AMD EPYC 9755).", "PBEsol single point, with a search for lower electronic states, in the DFT code, 3 runs (107 to 108 atoms): 85 to 126 s each on 8 vCPUs (AMD EPYC, AMD EPYC 9755).", "RPBE single point, with a search for lower electronic states, in the DFT code, 3 runs (107 to 108 atoms): 95 to 202 s each on 8 vCPUs (AMD EPYC, Intel Xeon 6975P-C)."]}